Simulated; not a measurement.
{"material": "I222 Ag₂BaSnSe₄(001) on Fm-3m NaBr(110)", "family": "junctions of semiconductors and insulators", "design": {"substrate": "NaBr", "film": "Ag2BaSnSe4", "fit": 1}, "method": "One abrupt interface between two stoichiometric slabs in vacuum, at 0 K, with the film strained to the substrate. Indices are on the axes of each space group's standard setting. Each crystal was relaxed beforehand in r²SCAN+rVV10 in VASP. The learned potential PET-MAD ranked its faces and endings, and with D3 chose the arrangement, and but for magnetic metals and some other magnets set the film's thinning and inner displacements and each slab's far face, which DFT holds as they are. r²SCAN+rVV10 in our DFT code (PAW, 480 eV, dipole correction) relaxed up to 6 Å on each side of the interface, and the same atoms of each slab alone, for up to three pairs of endings. The values are those of the pair with the highest work of separation less the cost of its two cuts, which is the potential's less what the bare slabs gain in DFT. Band edges are those of the unstrained bulk crystals in HSE06, plus any spin–orbit shift from r²SCAN in VASP, lined up by the atoms' potentials in each slab's middle, and followed to the interface along any field there.", "check_against_measurements": {"summary": "The valence offsets were compared with published measurements on 103 pairs, whatever face was measured, and the conduction offsets on 40, many of them derived from measured gaps. They were 0.91 and 0.93 eV off (root mean square). Half of the valence offsets were within 0.38 eV, but 19 missed by over 1 eV, and the worst by 3.9 eV. Sorted afterwards, those with a face that is said to be made neutral by a partly filled plane, or with a warning of a field, did no better than predicting no change, and those with a gap of over 6 eV were about 1.2 eV off. The work and the dipole are unchecked. About a fifth of the library was added after this comparison: most of its magnets, ordered alloys and semimetals, every crystal of over 24 atoms, and those with Pr, Nd or a noble gas.", "properties": {"valence offset": {"bar": "missed, with a mean error in a change of 0.92 eV, against a bar of 0.35 and 1.76 for predicting no change", "least_change_taken_as_resolved": "0.95 eV"}, "conduction offset": {"bar": "missed, with a mean error in a change of 0.70 eV, against a bar of 0.35 and 1.42 for predicting no change", "least_change_taken_as_resolved": "0.95 eV"}}}, "known_limit": "Our DFT code often warns that a k-mesh, which is shifted off Γ, lacks the crystal's symmetry. For 107 bulk crystals with that warning, the HSE06 gaps were within 0.1 eV of VASP's. Its effect on the slabs is untested.", "warnings": ["Nothing tests how far the two crystals would react in time, or whether this interface could be grown. Other faces, endings or oxygen contents can give very different values."], "caution": "Some of these results are doubtful; see the notes after them.", "substrate": {"formula": "NaBr", "space_group": "Fm-3m", "lattice_lengths_A": [5.89, 5.89, 5.89], "face": "(110)", "cells_in_the_ending": 1, "outer_planes_before_relaxing": "NaBr, NaBr at 2.1 Å", "on_the_relaxed_bare_face": "each element's outermost atom lies at a depth of 0.0 Å for Br and 0.2 Å for Na", "hse06_gap_eV": 5.34, "r2scan_rvv10_gap_without_spin_orbit_coupling_eV": 5.01, "spin_orbit_coupling_included": true, "bare_ionisation_energy_eV": 6.92, "bare_electron_affinity_eV": 1.58}, "film": {"formula": "Ag2BaSnSe4", "space_group": "I222", "lattice_lengths_A": [7.139, 7.479, 8.349], "face": "(001)", "cells_in_the_ending": 1, "outer_planes_before_relaxing": "AgSe₂, BaSn at 1.5 Å, AgSe₂ at 3.0 Å", "on_the_relaxed_bare_face": "each element's outermost atom lies at a depth of 0.0 Å for Se, 0.2 Å for Ag, 1.4 Å for Sn and 1.8 Å for Ba", "note": "The lattice lengths are the unstrained crystal's, and the bare levels the strained film's.", "hse06_gap_eV": 0.87, "r2scan_rvv10_gap_without_spin_orbit_coupling_eV": 0.39, "spin_orbit_coupling_included": true, "bare_ionisation_energy_eV": 5.02, "bare_electron_affinity_eV": 4.15}, "fit": "3 cells of Ag₂BaSnSe₄(001) on 6 of NaBr(110), with [010] along [1-1-2], in 147.2 Å² and 252 atoms; the film is strained by −3.5% and −4.7% in the plane and +5.9% along its normal", "values": {"valence_offset_eV": 2.87, "conduction_offset_eV": -1.59, "work_of_separation_J_per_m2": 0.3, "shortest_distance_across_A": 2.98, "interface_dipole_eV": 0.97, "alignment": "straddling (type I), with the lower conduction edge in Ag₂BaSnSe₄ and the higher valence edge in Ag₂BaSnSe₄"}, "standard_errors": {}, "definitions": {"valence_offset_eV": "The film's valence edge less the substrate's.", "conduction_offset_eV": "The film's conduction edge less the substrate's.", "work_of_separation_J_per_m2": "The energy to part the interface into two relaxed slabs, with the film still strained.", "shortest_distance_across_A": "The shortest distance between an atom of the substrate and one of the film.", "interface_dipole_eV": "How far joining raises the film's levels against the substrate's, from where a common vacuum level puts them."}, "search": ["the learned potential PET-MAD, with D3's dispersion, relaxed 32 placings, and has a work of separation of 0.33 J/m² for this one", "NaBr ends, before relaxing and in one cell of its face, in NaBr, NaBr at 2.1 Å", "Ag₂BaSnSe₄ ends, before relaxing and in one cell of its face, in AgSe₂, BaSn at 1.5 Å, AgSe₂ at 3.0 Å", "Ag₂BaSnSe₄ is chiral, and the search may have laid it in either hand"], "other_endings": [], "bonding": "shortest distance across 2.98 Å (Se–Na, the film's atom first); contacts within 1.17 times their covalent radii and 0.7 Å of both atoms' shortest: Se–Na 4.1 per nm² at 2.98–3.14 Å, Ag–Br 1.4 per nm² at 3.00–3.10 Å, Ba–Br 0.7 per nm² at 3.13 Å, Ag–Na 0.7 per nm² at 3.16 Å", "structure": {"cell_A": [[4.165, 5.89, 0.0], [-16.66, 11.78, 0.0], [0.0, 0.0, 57.6]], "symbols": "Na Br Na Br Na Br Na Br Na Br Na Br Na Br Na Br Na Br Na Br Na Br Na Br Na Br Na Br Na Br Na Br Na Br Na Br Na Br Na Br Na Br Na Br Na Br Na Br Na Br Na Br Na Br Na Br Na Br Na Br Na Br Na Br Na Br Na Br Na Br Na Br Na Br Na Br Na Br Na Br Na Br Na Br Na Br Na Br Na Br Na Br Na Br Na Br Na Br Na Br Na Br Na Br Na Br Na Br Ag Se Se Ba Sn Se Se Ag Ag Se Se Ba Sn Se Se Ag Ag Se Se Ba Sn Se Se Ag Ag Se Se Ba Sn Se Se Ag Ag Se Se Ba Sn Se Se Ag Ag Se Se Ba Sn Se Se Ag Ag Se Se Ba Sn Se Se Ag Ag Se Se Ba Sn Se Se Ag Ag Se Se Ba Sn Se Se Ag Ag Se Se Ba Sn Se Se Ag Ag Se Se Ba Sn Se Se Ag Ag Se Se Ba Sn Se Se Ag Ag Se Se Ba Sn Se Se Ag Ag Se Se Ba Sn Se Se Ag Ag Se Se Ba Sn Se Se Ag Ag Se Se Ba Sn Se Se Ag Ag Se Se Ba Sn Se Se Ag Ag Se Se Ba Sn Se Se Ag", "substrate_atoms": 108, "positions_from_the_learned_potential_A": [[-12.5, 11.78, 6.82], [-12.49, 14.72, 6.59], [-10.4, 14.73, 8.62], [-10.41, 11.78, 8.75], [-12.5, 11.78, 10.83], [-12.49, 14.72, 10.78], [-10.41, 14.73, 12.88], [-10.41, 11.78, 12.88], [-12.49, 11.78, 14.97], [-12.49, 14.73, 14.97], [-10.41, 14.73, 17.05], [-10.41, 11.78, 17.05], [-12.53, 11.69, 19.11], [-12.51, 14.66, 19.08], [-10.5, 14.51, 21.22], [-10.47, 11.6, 21.18], [-12.59, 11.38, 23.26], [-12.69, 14.17, 23.13], [-4.17, 11.78, 6.82], [-8.32, 8.83, 6.59], [-6.24, 8.84, 8.62], [-6.25, 5.89, 8.75], [-4.17, 11.78, 10.83], [-8.33, 8.83, 10.78], [-6.25, 8.84, 12.88], [-6.25, 5.89, 12.88], [-8.33, 5.89, 14.97], [-8.33, 8.84, 14.97], [-6.25, 8.84, 17.05], [-6.25, 5.89, 17.05], [-8.32, 5.91, 19.08], [-8.3, 8.83, 19.2], [-6.22, 8.89, 21.44], [-6.28, 6.02, 21.2], [-8.27, 5.97, 23.34], [-8.4, 8.93, 23.52], [-8.33, 11.78, 6.82], [-12.49, 8.83, 6.59], [-10.4, 8.84, 8.62], [-6.25, 11.78, 8.75], [-8.33, 11.78, 10.83], [-8.33, 14.72, 10.78], [-10.41, 8.84, 12.88], [-6.25, 11.78, 12.88], [-8.33, 11.78, 14.97], [-12.49, 8.84, 14.97], [-10.41, 8.84, 17.05], [-6.25, 11.78, 17.05], [-8.33, 11.73, 19.11], [-8.35, 14.65, 19.16], [-10.41, 8.74, 21.28], [-6.15, 11.74, 21.22], [-8.31, 11.66, 23.02], [-8.45, 14.41, 23.23], [-4.17, 5.89, 6.82], [-4.16, 8.83, 6.59], [-2.07, 8.84, 8.62], [-2.08, 5.89, 8.75], [-4.17, 5.89, 10.83], [-4.16, 8.83, 10.78], [-2.08, 8.84, 12.88], [-2.08, 5.89, 12.88], [-4.16, 5.89, 14.97], [-4.16, 8.84, 14.97], [-2.08, 8.84, 17.05], [-2.08, 5.89, 17.05], [-4.15, 5.96, 19.12], [-4.14, 8.85, 19.23], [-2.04, 8.98, 21.3], [-1.91, 6.03, 21.28], [-4.17, 6.19, 23.03], [-3.89, 8.91, 23.61], [4.16, 5.89, 6.82], [0.01, 2.94, 6.59], [-14.57, 14.73, 8.62], [-14.58, 11.78, 8.75], [4.16, 5.89, 10.83], [0.0, 2.94, 10.78], [2.08, 2.95, 12.88], [-14.58, 11.78, 12.88], [0.0, 0.0, 14.97], [-0.0, 2.95, 14.97], [2.08, 2.95, 17.05], [-14.58, 11.78, 17.05], [-12.51, 17.62, 19.09], [0.01, 2.96, 19.18], [-14.52, 14.63, 21.11], [-14.7, 11.6, 21.23], [-12.56, 16.95, 23.16], [1.88, 5.04, 24.88], [-0.0, 5.89, 6.82], [-4.16, 2.94, 6.59], [-2.07, 2.95, 8.62], [2.08, 5.89, 8.75], [-0.0, 5.89, 10.83], [0.0, 8.83, 10.78], [-2.08, 2.95, 12.88], [2.08, 5.89, 12.88], [-0.0, 5.89, 14.97], [-4.16, 2.95, 14.97], [-2.08, 2.95, 17.05], [2.08, 5.89, 17.05], [0.02, 5.95, 19.1], [-4.17, 3.02, 19.1], [-2.11, 3.04, 21.08], [2.08, 5.94, 21.19], [0.07, 6.52, 23.4], [-3.94, 3.42, 23.12], [-11.55, 13.1, 50.87], [2.03, 5.39, 51.01], [-14.02, 12.98, 51.01], [-13.64, 10.16, 49.26], [-14.33, 15.07, 49.63], [0.41, 2.85, 48.0], [-12.42, 15.51, 47.99], [-11.55, 13.11, 47.87], [-16.41, 12.13, 46.55], [-13.87, 12.18, 46.51], [1.88, 6.19, 46.5], [2.33, 3.29, 45.02], [-13.64, 10.17, 45.02], [-11.45, 15.62, 43.52], [-0.56, 2.74, 43.52], [-16.41, 12.13, 43.5], [-11.56, 13.11, 42.11], [2.08, 5.3, 42.11], [-14.08, 13.08, 42.11], [-13.64, 10.17, 40.6], [2.33, 3.3, 40.6], [0.35, 2.86, 39.1], [-12.36, 15.5, 39.1], [-11.55, 13.11, 39.08], [0.24, 0.35, 37.69], [-13.89, 12.17, 37.69], [1.88, 6.2, 37.69], [2.33, 3.29, 36.18], [-13.64, 10.17, 36.18], [-11.45, 15.62, 34.68], [-0.56, 2.74, 34.68], [-16.41, 12.13, 34.66], [-0.45, 5.26, 33.27], [2.08, 5.3, 33.27], [-14.08, 13.08, 33.27], [-13.64, 10.17, 31.77], [2.33, 3.3, 31.76], [0.33, 2.87, 30.28], [-12.32, 15.52, 30.3], [-0.54, 5.24, 30.08], [-16.37, 12.13, 28.98], [-13.82, 12.22, 28.97], [1.91, 6.21, 28.92], [-14.3, 15.1, 27.42], [-13.46, 10.37, 27.27], [-11.31, 15.91, 25.82], [-0.65, 2.84, 25.82], [0.23, 0.53, 26.03], [-0.44, 5.25, 50.87], [-3.52, 9.32, 51.01], [-2.92, 5.12, 51.01], [-2.53, 2.31, 49.26], [-3.22, 7.22, 49.63], [-5.14, 6.77, 48.0], [-1.31, 7.66, 47.99], [-0.44, 5.25, 47.87], [-5.3, 4.27, 46.55], [-2.77, 4.33, 46.51], [-3.68, 10.11, 46.5], [-3.23, 7.22, 45.02], [-2.53, 2.32, 45.02], [-0.35, 7.77, 43.52], [-6.11, 6.67, 43.52], [-5.31, 4.27, 43.5], [-0.45, 5.26, 42.11], [-3.48, 9.22, 42.11], [-2.97, 5.22, 42.11], [-2.53, 2.31, 40.6], [-3.23, 7.22, 40.6], [-5.2, 6.79, 39.1], [-1.25, 7.65, 39.1], [-0.45, 5.26, 39.08], [-5.31, 4.27, 37.69], [-2.78, 4.32, 37.69], [-3.67, 10.13, 37.69], [-3.23, 7.22, 36.18], [-2.53, 2.32, 36.18], [-0.35, 7.77, 34.68], [-6.11, 6.67, 34.68], [-5.31, 4.27, 34.66], [-6.0, 9.18, 33.27], [-3.48, 9.22, 33.27], [-2.97, 5.22, 33.27], [-2.53, 2.31, 31.77], [-3.23, 7.22, 31.76], [-5.25, 6.75, 30.32], [-1.29, 7.66, 30.24], [-6.03, 9.17, 30.27], [-5.46, 4.16, 28.75], [-2.91, 4.23, 28.79], [-3.84, 10.17, 28.71], [-3.55, 7.17, 27.5], [-2.63, 2.2, 27.24], [-0.69, 7.42, 26.18], [-6.12, 6.35, 25.54], [-1.37, 9.79, 25.67], [-5.99, 9.18, 50.87], [-9.07, 13.24, 51.01], [-8.47, 9.05, 51.01], [-8.09, 6.23, 49.26], [-8.78, 11.14, 49.63], [-10.7, 10.7, 48.0], [-6.86, 11.58, 47.99], [-5.99, 9.18, 47.87], [-10.86, 8.2, 46.55], [-8.32, 8.26, 46.51], [-9.23, 14.04, 46.5], [-8.78, 11.15, 45.02], [-8.09, 6.24, 45.02], [-5.9, 11.7, 43.52], [-11.66, 10.6, 43.52], [-10.86, 8.2, 43.5], [-6.0, 9.18, 42.11], [-9.03, 13.15, 42.11], [-8.53, 9.15, 42.11], [-8.09, 6.24, 40.6], [-8.78, 11.15, 40.6], [-10.76, 10.71, 39.1], [-6.8, 11.58, 39.1], [-6.0, 9.18, 39.08], [-10.86, 8.2, 37.69], [-8.34, 8.24, 37.69], [-9.22, 14.06, 37.69], [-8.78, 11.15, 36.18], [-8.09, 6.24, 36.18], [-5.9, 11.7, 34.68], [-11.66, 10.6, 34.68], [-10.86, 8.2, 34.66], [-11.56, 13.11, 33.27], [-9.03, 13.15, 33.27], [-8.53, 9.15, 33.27], [-8.09, 6.24, 31.77], [-8.78, 11.15, 31.76], [-10.72, 10.7, 30.24], [-6.77, 11.6, 30.3], [-11.43, 13.15, 30.19], [-10.74, 8.24, 28.74], [-8.21, 8.15, 28.66], [-9.12, 14.18, 28.76], [-8.62, 11.17, 27.56], [-8.16, 6.19, 27.04], [-6.09, 11.92, 25.63], [-11.38, 10.99, 25.97], [-10.76, 8.54, 25.55]], "relaxed_positions_A": [[-12.5, 11.78, 6.82], [-12.49, 14.72, 6.59], [-10.4, 14.73, 8.62], [-10.41, 11.78, 8.75], [-12.5, 11.78, 10.83], [-12.49, 14.72, 10.78], [-10.41, 14.73, 12.88], [-10.41, 11.78, 12.88], [-12.49, 11.78, 14.97], [-12.49, 14.73, 14.97], [-10.41, 14.73, 17.05], [-10.41, 11.78, 17.05], [-12.52, 11.69, 19.14], [-12.51, 14.66, 19.07], [-10.5, 14.5, 21.22], [-10.46, 11.6, 21.18], [-12.59, 11.39, 23.29], [-12.69, 14.18, 23.1], [-4.17, 11.78, 6.82], [-8.32, 8.83, 6.59], [-6.24, 8.84, 8.62], [-6.25, 5.89, 8.75], [-4.17, 11.78, 10.83], [-8.33, 8.83, 10.78], [-6.25, 8.84, 12.88], [-6.25, 5.89, 12.88], [-8.33, 5.89, 14.97], [-8.33, 8.84, 14.97], [-6.25, 8.84, 17.05], [-6.25, 5.89, 17.05], [-8.32, 5.91, 19.09], [-8.31, 8.82, 19.17], [-6.21, 8.88, 21.45], [-6.27, 6.01, 21.18], [-8.27, 5.96, 23.35], [-8.4, 8.92, 23.48], [-8.33, 11.78, 6.82], [-12.49, 8.83, 6.59], [-10.4, 8.84, 8.62], [-6.25, 11.78, 8.75], [-8.33, 11.78, 10.83], [-8.33, 14.72, 10.78], [-10.41, 8.84, 12.88], [-6.25, 11.78, 12.88], [-8.33, 11.78, 14.97], [-12.49, 8.84, 14.97], [-10.41, 8.84, 17.05], [-6.25, 11.78, 17.05], [-8.33, 11.73, 19.13], [-8.35, 14.65, 19.14], [-10.4, 8.73, 21.3], [-6.16, 11.73, 21.21], [-8.3, 11.66, 23.07], [-8.45, 14.42, 23.23], [-4.17, 5.89, 6.82], [-4.16, 8.83, 6.59], [-2.07, 8.84, 8.62], [-2.08, 5.89, 8.75], [-4.17, 5.89, 10.83], [-4.16, 8.83, 10.78], [-2.08, 8.84, 12.88], [-2.08, 5.89, 12.88], [-4.16, 5.89, 14.97], [-4.16, 8.84, 14.97], [-2.08, 8.84, 17.05], [-2.08, 5.89, 17.05], [-4.14, 5.95, 19.14], [-4.14, 8.86, 19.2], [-2.04, 8.98, 21.3], [-1.92, 6.02, 21.27], [-4.19, 6.15, 23.08], [-3.91, 8.9, 23.57], [4.16, 5.89, 6.82], [0.01, 2.94, 6.59], [-14.57, 14.73, 8.62], [-14.58, 11.78, 8.75], [4.16, 5.89, 10.83], [0.0, 2.94, 10.78], [2.08, 2.95, 12.88], [-14.58, 11.78, 12.88], [0.0, 0.0, 14.97], [0.0, 2.95, 14.97], [2.08, 2.95, 17.05], [-14.58, 11.78, 17.05], [-12.51, 17.62, 19.1], [0.01, 2.96, 19.17], [-14.54, 14.63, 21.11], [-14.7, 11.6, 21.22], [-12.55, 16.99, 23.19], [1.88, 5.05, 24.88], [-0.0, 5.89, 6.82], [-4.16, 2.94, 6.59], [-2.07, 2.95, 8.62], [2.08, 5.89, 8.75], [-0.0, 5.89, 10.83], [0.0, 8.83, 10.78], [-2.08, 2.95, 12.88], [2.08, 5.89, 12.88], [0.0, 5.89, 14.97], [-4.16, 2.95, 14.97], [-2.08, 2.95, 17.05], [2.08, 5.89, 17.05], [0.02, 5.95, 19.11], [-4.17, 3.01, 19.09], [-2.11, 3.03, 21.07], [2.09, 5.94, 21.19], [0.05, 6.5, 23.42], [-3.95, 3.39, 23.11], [-11.55, 13.13, 50.91], [2.03, 5.41, 51.05], [-14.02, 13.0, 51.05], [-13.64, 10.18, 49.29], [-14.33, 15.1, 49.66], [0.41, 2.87, 48.04], [-12.42, 15.54, 48.03], [-11.55, 13.13, 47.91], [-16.41, 12.15, 46.59], [-13.88, 12.21, 46.54], [1.87, 6.21, 46.54], [2.32, 3.32, 45.06], [-13.64, 10.19, 45.06], [-11.45, 15.65, 43.55], [-0.56, 2.77, 43.55], [-16.42, 12.15, 43.54], [-11.56, 13.13, 42.15], [2.07, 5.32, 42.14], [-14.08, 13.1, 42.15], [-13.64, 10.19, 40.64], [2.32, 3.32, 40.64], [0.35, 2.88, 39.14], [-12.36, 15.53, 39.13], [-11.56, 13.13, 39.12], [0.24, 0.37, 37.73], [-13.89, 12.19, 37.73], [1.88, 6.23, 37.73], [2.32, 3.32, 36.22], [-13.64, 10.19, 36.22], [-11.45, 15.65, 34.72], [-0.56, 2.77, 34.71], [-16.42, 12.15, 34.7], [-0.45, 5.28, 33.31], [2.07, 5.32, 33.31], [-14.08, 13.1, 33.31], [-13.64, 10.19, 31.8], [2.32, 3.32, 31.8], [0.33, 2.89, 30.31], [-12.32, 15.53, 30.33], [-0.55, 5.26, 30.11], [-16.37, 12.14, 29.02], [-13.82, 12.24, 28.95], [1.91, 6.23, 28.92], [-14.32, 15.13, 27.47], [-13.45, 10.37, 27.28], [-11.29, 15.92, 25.83], [-0.66, 2.85, 25.83], [0.21, 0.53, 26.1], [-0.44, 5.27, 50.91], [-3.52, 9.34, 51.05], [-2.92, 5.15, 51.05], [-2.54, 2.33, 49.29], [-3.23, 7.24, 49.66], [-5.15, 6.8, 48.04], [-1.31, 7.68, 48.03], [-0.44, 5.28, 47.91], [-5.31, 4.3, 46.59], [-2.77, 4.36, 46.54], [-3.68, 10.14, 46.54], [-3.23, 7.24, 45.06], [-2.54, 2.34, 45.06], [-0.35, 7.79, 43.55], [-6.11, 6.69, 43.55], [-5.31, 4.3, 43.54], [-0.45, 5.28, 42.15], [-3.48, 9.25, 42.14], [-2.98, 5.25, 42.15], [-2.54, 2.34, 40.64], [-3.23, 7.25, 40.64], [-5.21, 6.81, 39.14], [-1.25, 7.67, 39.13], [-0.45, 5.28, 39.12], [-5.31, 4.3, 37.73], [-2.78, 4.34, 37.73], [-3.67, 10.15, 37.73], [-3.23, 7.24, 36.22], [-2.54, 2.34, 36.22], [-0.35, 7.79, 34.72], [-6.11, 6.69, 34.71], [-5.31, 4.3, 34.7], [-6.0, 9.21, 33.31], [-3.48, 9.25, 33.31], [-2.98, 5.25, 33.31], [-2.54, 2.34, 31.8], [-3.23, 7.25, 31.8], [-5.25, 6.76, 30.36], [-1.3, 7.67, 30.26], [-6.03, 9.18, 30.3], [-5.47, 4.18, 28.79], [-2.93, 4.24, 28.78], [-3.84, 10.18, 28.7], [-3.56, 7.17, 27.54], [-2.64, 2.21, 27.24], [-0.71, 7.44, 26.19], [-6.13, 6.36, 25.54], [-1.39, 9.81, 25.73], [-6.0, 9.2, 50.91], [-9.07, 13.27, 51.05], [-8.47, 9.08, 51.05], [-8.09, 6.26, 49.29], [-8.78, 11.17, 49.66], [-10.7, 10.73, 48.04], [-6.87, 11.61, 48.03], [-6.0, 9.2, 47.91], [-10.86, 8.22, 46.59], [-8.32, 8.28, 46.54], [-9.23, 14.06, 46.54], [-8.78, 11.17, 45.06], [-8.09, 6.27, 45.06], [-5.9, 11.72, 43.55], [-11.67, 10.62, 43.55], [-10.86, 8.22, 43.54], [-6.0, 9.21, 42.15], [-9.03, 13.18, 42.14], [-8.53, 9.17, 42.15], [-8.09, 6.26, 40.64], [-8.78, 11.17, 40.64], [-10.76, 10.74, 39.14], [-6.81, 11.6, 39.13], [-6.0, 9.21, 39.12], [-10.86, 8.22, 37.73], [-8.34, 8.27, 37.73], [-9.22, 14.08, 37.73], [-8.78, 11.17, 36.22], [-8.09, 6.27, 36.22], [-5.9, 11.72, 34.72], [-11.67, 10.62, 34.71], [-10.86, 8.22, 34.7], [-11.56, 13.13, 33.31], [-9.03, 13.18, 33.31], [-8.53, 9.17, 33.31], [-8.09, 6.26, 31.8], [-8.78, 11.17, 31.8], [-10.72, 10.71, 30.27], [-6.77, 11.62, 30.33], [-11.43, 13.16, 30.22], [-10.73, 8.25, 28.78], [-8.2, 8.18, 28.63], [-9.11, 14.2, 28.77], [-8.62, 11.21, 27.59], [-8.16, 6.2, 27.05], [-6.09, 11.9, 25.62], [-11.36, 10.96, 25.96], [-10.75, 8.52, 25.58]], "largest_force_eV_per_A": 0.028}, "notes_on_the_results": {"warnings": ["The joined cell has rearranged, moving an atom of Br in NaBr by 3.2 Å, and another search could end elsewhere.", "The crystals have begun to react or mix, and the values include that. These atoms have lost at least half of their shortest bonds to their own crystal, and are bonded to the other: 1 Br of NaBr (from Na to Ag)."]}, "run_times": ["structure search with the learned potential PET-MAD and D3 (252 atoms): 407 s on 16 vCPUs (AMD EPYC).", "r²SCAN+rVV10 potentials and edges of a bulk crystal in our DFT code, 2 runs (2 to 8 atoms): 4 to 8 s each on 16 vCPUs (AMD EPYC).", "HSE06 band edges of a bulk crystal in our DFT code, 2 runs (2 to 8 atoms): 5 to 16 s each on 16 vCPUs (AMD EPYC).", "r²SCAN+rVV10 relaxation of a slab in our DFT code, 3 runs (108 to 252 atoms): 48 to 1,089 s each on 16 vCPUs (AMD EPYC).", "r²SCAN+rVV10 single point of a slab in our DFT code (252 atoms): 431 s on 60 vCPUs (AMD EPYC).", "r²SCAN+rVV10 single point of a slab in our DFT code, 2 runs (108 to 144 atoms): 73 to 379 s each on 16 vCPUs (AMD EPYC, Intel Xeon)."]}